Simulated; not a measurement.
{"what": "One Ar atom of 25 eV hits bare TiN(100), after 5.6 exchanges per nm² of N for O, along the normal, as an ion from a plasma would", "aimed_at": "a point 0.1 Å from the highest Ti atom", "series": "Other records change one of the energy, the projectile, the angle, the aim and the surface.", "method": "Born–Oppenheimer dynamics on r²SCAN forces from plane-wave PAW DFT in VASP, at a cutoff of 400 eV, with the PAW files Ti_sv_GW, N_GW_new, O_GW_new and Ar_GW, the Γ point, Gaussian smearing of 0.2 eV and no dipole correction. Our script moved the atoms by velocity Verlet, with a varying time step. The slab was relaxed in r²SCAN, to forces of 0.03 eV/Å, and starts at rest, with no thermal or zero-point motion. The Ar arrives as a neutral atom with 25 eV far from the surface, and stands for an ion that has been neutralised on its way in. The atoms at the slab's back are on weak springs, with friction and a mass of at least 16 daltons, so that they take up the shock as a deep solid would. Atoms over 5.3 Å to the side of the first contact have a weaker friction, which takes up what would have spread sideways, unless the projectile has touched them or they're off their sites. Spin-polarised states are tried as atoms come loose, but only for H and for those with two or more unpaired electrons when free, and not always for fast ones, which can be taken out from 1 Å beyond a bond's length. If a trial's state is lower, and the atom or group that gains the moment is loose, that gets the difference back as motion, having been pulled back by too high a state. Otherwise the difference is lost. Whatever comes clear of the slab is taken out of the cell, and its energy is corrected for the rest of its way by calculating it and the slab apart. The run ends 60 fs after the last atom had 1 eV or was on its way out, or at a limit of time or steps. It goes on for up to 510 fs after the hardest collision while a halogen, or a projectile heavier than He, is driven in and most of the energy is potential, since it may then rebound. If a bond has changed, an atom other than H is over 2 Å from its place, or the slab has gained or lost an atom, it's then relaxed with its back held, which is a sudden quench.", "surface": "The slab was cut from the bulk crystal, with 4 atomic layers. The lowest 2 are held at the bulk's places. The modified layer is the lowest of 8,952 structures that a search on learned potentials tried, of which r²SCAN+rVV10 in our DFT code relaxed and ranked the best. It needn't be the form that a plasma leaves. For this impact it was repeated sideways, to 2.5 times the area and thickened by 2.1 Å of its crystal. The cell is Ti₁₀₀N₉₀O₁₀, over 178 Å², and 8.6 Å thick. Here only 40 atoms count as its back, and the rest are free.", "known_errors": "This is one trajectory, and no yield or mean. The first collision changes smoothly with the aim and the energy, but what leaves and what damage stays can change wholly with a shift of a few tenths of an Å, as a real surface's vibrations would bring. The surface is undamaged, where one under a plasma is soon disordered. The electrons stay in their ground state, so an ion's neutralisation energy and any heating of the electrons are left out. The usual cells' sizes and frictions were tested with the learned potential NEP89 and a ZBL repulsion, on 780 impacts of Ar at 25 to 75 eV on 13 surfaces, against cells of about 800 to 1,500 atoms, which for the amorphous ones were wider but no deeper. The projectile's fate was the same in 97%, and the energy that it kept differed by a mean 0.4% of the impact's. Where either cell lost an atom off its top, both lost as many in about 70%. The counts of broken bonds differed by 28% of their mean. This sort of impact hasn't been checked against measurements.", "depths": "Depths count down from the host's top, which is the highest atom of its own elements in the slab at rest, outside any loose molecule, and are negative above that. Bonds are judged by distance.", "first_atoms_near_the_line_of_flight_in_r²SCAN": [{"atom": "Ti", "depth_Å": 0.24, "off_the_line_by_Å": 0.1, "bonded_to": "3 N and 2 O", "its_shortest_bond_Å": 1.99, "Bader_charge_e": 1.73}, {"atom": "N", "depth_Å": 0.0, "off_the_line_by_Å": 1.94, "bonded_to": "5 Ti", "its_shortest_bond_Å": 2.05, "Bader_charge_e": -1.81}, {"atom": "N", "depth_Å": 2.23, "off_the_line_by_Å": 0.18, "bonded_to": "6 Ti", "its_shortest_bond_Å": 1.99, "Bader_charge_e": -1.84}, {"atom": "Ti", "depth_Å": 2.22, "off_the_line_by_Å": 1.94, "bonded_to": "6 N", "its_shortest_bond_Å": 2.11, "Bader_charge_e": 1.71}], "outcome_in_r²SCAN": "The Ar is reflected, and keeps 3.04 eV (12.1% of its energy). Nothing else leaves within 363 fs. No bond is left broken or new.", "the_trajectory_in_r²SCAN": {"fs": 363, "steps": 158, "the_projectile's_greatest_depth_Å": -1.07, "its_closest_approaches_Å": {"N": 2.3, "O": 2.43, "Ti": 1.52}, "what_came_clear": [{"what": "Ar", "through": "the top", "clear_after_fs": 144, "kinetic_energy_far_away_eV": 3.04, "degrees_from_the_normal": 13, "turned_by_degrees": 167, "cost_of_the_rest_of_its_way_when_taken_out_eV": 0.01}], "greatest_kinetic_energy_of_one_of_the_slab's_atoms_eV": {"Ti": {"in_the_trajectory": 13.98, "from_a_head-on_collision_of_two_free_atoms": 24.8}, "N": {"in_the_trajectory": 2.96, "from_a_head-on_collision_of_two_free_atoms": 19.22}, "O": {"in_the_trajectory": 0.68, "from_a_head-on_collision_of_two_free_atoms": 20.42}}, "where_the_energy_is_at_the_end_eV": {"the_motion_of_all_that_left": 3.04, "the_motion_of_all_that_stayed": 4.97, "potential_energy": 6.28, "taken_up_by_friction": 10.69, "lost_by_the_total's_error": 0.02}, "some_steps": {"columns": ["fs", "the projectile's depth, Å", "its kinetic energy, eV", "its nearest atom, Å", "the slab's kinetic energy, eV", "the potential energy, eV"], "rows": [[1.2, -4.02, 25.03, "Ti 4.26", 0.0, -0.03], [7.1, -3.37, 25.02, "Ti 3.61", 0.0, -0.05], [13.0, -2.72, 24.99, "Ti 2.96", 0.0, -0.02], [18.9, -2.07, 24.31, "Ti 2.31", 0.01, 0.66], [24.9, -1.46, 17.16, "Ti 1.72", 0.37, 7.4], [28.7, -1.17, 5.54, "Ti 1.52", 4.06, 15.48], [44.9, -1.32, 2.12, "O 2.61", 8.44, 14.46], [63.5, -1.97, 2.91, "N 3.11", 8.12, 13.98], [81.6, -2.64, 3.08, "O 3.41", 8.25, 12.69], [98.6, -3.28, 3.1, "O 3.76", 12.55, 7.5], [114.1, -3.86, 3.08, "Ti 3.99", 10.22, 9.39], [130.9, -4.49, 3.06, "Ti 4.28", 8.84, 10.21], [171.0, null, null, null, 9.26, 8.61], [334.9, null, null, null, 6.12, 6.22]]}}, "the_hardest_collision": {"about": "The step with the greatest force on the projectile, before anything had left. Its potential energy counts from the slab at rest and the projectile far away, and is a single point in each method on r²SCAN's structures. ", "fs": 28.7, "depth_Å": -1.17, "nearest_atom": "Ti", "distance_Å": 1.52, "r²SCAN_force_eV_per_Å": 54.3, "the_projectile's_kinetic_energy_eV": 5.54, "potential_energy_eV": {"r²SCAN": 15.47, "r²SCAN+rVV10": 15.27, "PBEsol": 14.67, "RPBE": 16.06}, "the_methods'_spread": "1.39 eV, which is 6% of the impact's energy"}, "starting_structure": {"about": "36 atoms at and beneath the first contact, relaxed in r²SCAN. All places are in Cartesian Å, with x and y from the aim, and z from the host's top. The line of flight crosses x = y = 0 at z = -0.24.", "cell": [[-4.224, -12.673, 0.0], [12.673, -4.224, 0.0], [0.0, 0.0, 22.6]], "atoms": ["N 1.94 0.04 0.00", "N -0.17 -2.07 0.00", "N 4.06 2.15 0.00", "N -2.28 -4.18 0.00", "N -2.28 4.26 0.00", "O -0.17 2.15 -0.03", "O -2.28 0.04 -0.03", "O 4.06 -2.07 -0.03", "O 1.94 -4.18 -0.03", "O 1.94 4.26 -0.03", "O -4.39 -2.07 -0.03", "Ti -0.09 -0.03 -0.24", "Ti 1.87 -2.00 -0.24", "Ti 2.02 2.08 -0.24", "Ti -2.21 -2.15 -0.24", "Ti -2.36 2.23 -0.24", "Ti 3.98 0.12 -0.24", "Ti -0.24 -4.11 -0.24", "Ti -0.24 4.34 -0.24", "Ti -4.47 0.12 -0.24", "Ti 1.94 0.04 -2.22", "Ti -0.17 -2.07 -2.22", "N -0.17 0.04 -2.23", "N 1.95 -2.08 -2.23", "N 1.94 2.16 -2.23", "N -2.28 -2.07 -2.23", "N -2.28 2.15 -2.23", "N 4.06 0.04 -2.23", "N -0.17 -4.19 -2.23", "N -0.17 4.26 -2.23", "Ti -0.17 2.15 -2.26", "Ti -2.28 0.04 -2.26", "Ti -0.17 0.04 -4.32", "N 1.94 0.04 -4.33", "N -0.17 -2.07 -4.33", "N -0.17 2.15 -4.33"]}, "run_times": ["r²SCAN relaxation in VASP (200 atoms): 13,924 s on 32 vCPUs (AMD EPYC).", "single points of a free atom or molecule in VASP, in several spin states (r²SCAN) (1 atoms): 32 s on 16 vCPUs (AMD EPYC).", "a leg of a r²SCAN trajectory in VASP, 6 runs (201 atoms): 7,078 to 12,499 s each on 32 vCPUs (AMD EPYC, Intel Xeon).", "single points in VASP (r²SCAN, r²SCAN+rVV10, PBEsol, RPBE), 2 runs (200 to 201 atoms): 2,434 to 2,547 s each on 32 vCPUs (AMD EPYC).", "single points of a free atom or molecule in VASP, in several spin states (r²SCAN, r²SCAN+rVV10, PBEsol, RPBE) (1 atoms): 54 s on 16 vCPUs (AMD EPYC).", "r²SCAN single point in VASP, with Bader's charges by critic2 (200 atoms): 1,694 s on 32 vCPUs (Intel Xeon)."]}